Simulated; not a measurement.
{"series": "Pt clusters on bare RuAl(110)", "what_changes": "the number of atoms", "about": "These values are gathered from the members' own records, and the series may have further members that aren't given here. A pair of members is compared in the methods that have both. The methods disagree on it if two put it in opposite orders, each by more than any stated margin, and it's otherwise too close to tell if one is within that margin. Signs are counted likewise. A percentage is null where the mean size is within the margin. Agreement between methods doesn't show that they're right.", "quantities": [{"quantity": "heaped less flat, for the whole cluster (positive if flat is lower), in eV", "methods_and_checks": ["Slab DFT in our DFT code, on the lowest flat and heaped clusters that a search with learned potentials and DFT found. Each semilocal method relaxed those, and any hybrid's or VASP's values are single points. A positive binding is a gain. One that breaks or much stretches a bond of the slab counts as reacted, and is used only where no other was found, or where most clusters react. A cluster is heaped if an atom sits on top of others, or stands over 1.2 Å above one and clearly further from the slab, so an upright one counts. Any other is called flat, and can be tilted, puckered or even three-dimensional. Either may be a saddle. This method missed our own marks against measurements. In r²SCAN+rVV10, dimers' binding on metals had a median error of 47% (0.09 eV; always guessing the measured median gives 34%), too strong in 6 of 14, with the right sign in 10 of 11 changes over 0.1 eV. Lone atoms' binding, nearly all on metals, had a median error of 26% (0.53 eV; always guessing the measured median gives 15%), too strong in 21 of 26, with the right sign in 48 of 62 changes over 0.1 eV. Whether the flat cluster of six is the lower gave the observed wetting in 50 of 59 pairs, and wrongly said 'wets' in 9 and 'does not wet' in 0, while guessing that metals alone are wetted gets 50. No nitride, silica or passivated face was among these. The search can miss a form's lowest cluster, and the slab, its mesh or a sheet's cell can be too small. A search of twice the effort from another seed, on 25 random pairs whose surface mostly stays intact, ended over 0.1 eV lower for 8 of 129 structures and as much higher for 1 (by at most 1.2 eV, or 11% of that one's binding against free atoms). It found 6 forms that the first hadn't, and missed 3. With a denser mesh (and a metal one layer thicker) or a wider sheet, the binding per atom of 12 clusters of four against free atoms moved by at most 0.09 eV (2%). Heaped less flat moved by at most 0.11 eV (10% of its mean size), but for one case whose new search missed the lowest heap, by 2.0 eV."], "members": [{"member": "2 atoms", "note": "Its own record lists doubts.", "PBEsol": 2.99, "r²SCAN+rVV10": 3.07, "RPBE": 2.45}, {"member": "3 atoms", "note": "Its own record lists doubts.", "PBEsol": 1.89, "r²SCAN+rVV10": 1.99, "RPBE": 1.51}, {"member": "4 atoms", "note": "Its own record lists doubts.", "PBEsol": 1.43, "r²SCAN+rVV10": 1.6, "RPBE": 1.18}, {"member": "5 atoms", "note": "Its own record lists doubts.", "PBEsol": 1.21, "r²SCAN+rVV10": 1.48, "RPBE": 1.17}, {"member": "6 atoms", "note": "Its own record lists doubts.", "PBEsol": 1.06, "r²SCAN+rVV10": 1.2, "RPBE": 0.92}], "agreement": {"margin": 0.05, "all methods": {"on_each_member's_sign": {"agree": 5, "disagree": 0}, "on_each_pair's_order": {"agree": 9, "disagree": 0, "too_close_to_tell": 1}}, "r²SCAN+rVV10 against PBEsol": {"on_each_member's_sign": {"agree": 5, "disagree": 0}, "on_each_pair's_order": {"agree": 10, "disagree": 0}, "mean_difference": 0.152, "mean_absolute_difference_as_percent_of_the_mean_size": 8.9, "mean_absolute_difference_in_changes_between_members_as_percent_of_their_mean_size": 9.9}, "RPBE against PBEsol": {"on_each_member's_sign": {"agree": 5, "disagree": 0}, "on_each_pair's_order": {"agree": 9, "disagree": 0, "too_close_to_tell": 1}, "mean_difference": -0.27, "mean_absolute_difference_as_percent_of_the_mean_size": 15.7, "mean_absolute_difference_in_changes_between_members_as_percent_of_their_mean_size": 27.3}}}, {"quantity": "binding of the last atom, against a lone adatom, in eV", "methods_and_checks": ["Slab DFT in our DFT code, on the lowest flat and heaped clusters that a search with learned potentials and DFT found. Each semilocal method relaxed those, and any hybrid's or VASP's values are single points. A positive binding is a gain. One that breaks or much stretches a bond of the slab counts as reacted, and is used only where no other was found, or where most clusters react. A cluster is heaped if an atom sits on top of others, or stands over 1.2 Å above one and clearly further from the slab, so an upright one counts. Any other is called flat, and can be tilted, puckered or even three-dimensional. Either may be a saddle. This method missed our own marks against measurements. In r²SCAN+rVV10, dimers' binding on metals had a median error of 47% (0.09 eV; always guessing the measured median gives 34%), too strong in 6 of 14, with the right sign in 10 of 11 changes over 0.1 eV. Lone atoms' binding, nearly all on metals, had a median error of 26% (0.53 eV; always guessing the measured median gives 15%), too strong in 21 of 26, with the right sign in 48 of 62 changes over 0.1 eV. Whether the flat cluster of six is the lower gave the observed wetting in 50 of 59 pairs, and wrongly said 'wets' in 9 and 'does not wet' in 0, while guessing that metals alone are wetted gets 50. No nitride, silica or passivated face was among these. The search can miss a form's lowest cluster, and the slab, its mesh or a sheet's cell can be too small. A search of twice the effort from another seed, on 25 random pairs whose surface mostly stays intact, ended over 0.1 eV lower for 8 of 129 structures and as much higher for 1 (by at most 1.2 eV, or 11% of that one's binding against free atoms). It found 6 forms that the first hadn't, and missed 3. With a denser mesh (and a metal one layer thicker) or a wider sheet, the binding per atom of 12 clusters of four against free atoms moved by at most 0.09 eV (2%). Heaped less flat moved by at most 0.11 eV (10% of its mean size), but for one case whose new search missed the lowest heap, by 2.0 eV."], "members": [{"member": "2 atoms", "note": "Its own record lists doubts.", "PBEsol": 0.1, "RPBE": -0.02}, {"member": "3 atoms", "note": "Its own record lists doubts.", "PBEsol": 0.62, "RPBE": 0.37}, {"member": "4 atoms", "note": "Its own record lists doubts.", "PBEsol": 0.12, "RPBE": -0.11}, {"member": "5 atoms", "note": "Its own record lists doubts.", "PBEsol": 0.48, "RPBE": 0.32}, {"member": "6 atoms", "note": "Its own record lists doubts.", "PBEsol": 0.49, "RPBE": 0.12}]}, {"quantity": "energy per atom over the bulk metal, in eV", "methods_and_checks": ["Slab DFT in our DFT code, on the lowest flat and heaped clusters that a search with learned potentials and DFT found. Each semilocal method relaxed those, and any hybrid's or VASP's values are single points. A positive binding is a gain. One that breaks or much stretches a bond of the slab counts as reacted, and is used only where no other was found, or where most clusters react. A cluster is heaped if an atom sits on top of others, or stands over 1.2 Å above one and clearly further from the slab, so an upright one counts. Any other is called flat, and can be tilted, puckered or even three-dimensional. Either may be a saddle. This method missed our own marks against measurements. In r²SCAN+rVV10, dimers' binding on metals had a median error of 47% (0.09 eV; always guessing the measured median gives 34%), too strong in 6 of 14, with the right sign in 10 of 11 changes over 0.1 eV. Lone atoms' binding, nearly all on metals, had a median error of 26% (0.53 eV; always guessing the measured median gives 15%), too strong in 21 of 26, with the right sign in 48 of 62 changes over 0.1 eV. Whether the flat cluster of six is the lower gave the observed wetting in 50 of 59 pairs, and wrongly said 'wets' in 9 and 'does not wet' in 0, while guessing that metals alone are wetted gets 50. No nitride, silica or passivated face was among these. The search can miss a form's lowest cluster, and the slab, its mesh or a sheet's cell can be too small. A search of twice the effort from another seed, on 25 random pairs whose surface mostly stays intact, ended over 0.1 eV lower for 8 of 129 structures and as much higher for 1 (by at most 1.2 eV, or 11% of that one's binding against free atoms). It found 6 forms that the first hadn't, and missed 3. With a denser mesh (and a metal one layer thicker) or a wider sheet, the binding per atom of 12 clusters of four against free atoms moved by at most 0.09 eV (2%). Heaped less flat moved by at most 0.11 eV (10% of its mean size), but for one case whose new search missed the lowest heap, by 2.0 eV."], "members": [{"member": "2 atoms", "note": "Its own record lists doubts.", "PBEsol": 0.29, "r²SCAN+rVV10": 0.29, "RPBE": -0.02}, {"member": "3 atoms", "note": "Its own record lists doubts.", "PBEsol": 0.1, "r²SCAN+rVV10": 0.09, "RPBE": -0.15}, {"member": "4 atoms", "note": "Its own record lists doubts.", "PBEsol": 0.13, "r²SCAN+rVV10": 0.12, "RPBE": -0.09}, {"member": "5 atoms", "note": "Its own record lists doubts.", "PBEsol": 0.07, "r²SCAN+rVV10": 0.06, "RPBE": -0.14}, {"member": "6 atoms", "note": "Its own record lists doubts.", "RPBE": -0.14}]}]}